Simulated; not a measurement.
{"formula": "Y3Ir2", "space_group": "R-3", "property": "plasma frequency and Fermi velocity", "method": {"name": "r²SCAN", "program": "The DFT code and BoltzTraP2 26.3.1", "known_error": "In our tests on 28 metals, its plasma frequencies missed the measured ones by 13% in the median and were mostly too high, most of all in the magnets Fe and FeSn, at 1.7 and 2.6 times the measured."}, "notes": ["BoltzTraP2 interpolated the bands from 346 irreducible k-points. The sums over the Fermi surface are at 300 K, without spin–orbit coupling. The plasma frequency is Drude's, unscreened. All electrons are taken to have one mean free path λ, which isn't calculated. Correlations that make electrons heavier are left out."], "values": {"plasma_frequency_eV": 2.04, "rms_fermi_velocity_1e5_m_per_s": 2.63, "resistivity_times_mean_free_path_1e-16_ohm_m2": 33.8, "lowest_plasma_frequency_eV": 1.68, "highest_plasma_frequency_eV": 2.19, "resistivity_times_mean_free_path_along_best_axis_1e-16_ohm_m2": 29.7, "resistivity_times_mean_free_path_along_worst_axis_1e-16_ohm_m2": 47.0}, "structure": {"cell": {"a": 8.533, "c": 16.721}, "sites": [["Y", "3a", 0, 0, 0], ["Y", "6c", 0, 0, 0.1992], ["Y", "18f", 0.0086, 0.2627, 0.5956], ["Ir", "18f", 0.0176, 0.6204, 0.5682]], "relaxed_in": "r²SCAN", "starting_structure": "a guess, made by putting other elements into another crystal's structure, and relaxing or resizing it with learned potentials"}, "ground_state": {"method": "r²SCAN", "program": "dft", "energy_above_hull_meV_per_atom": 20, "magnetic_order": "none"}, "notes_on_the_results": {"notes": ["The plasma frequency is 2.19 eV in the ab plane and 1.68 along c, with a root mean square of 2.04. On their own k-mesh, these sums have 0.54 states per eV and atom at the Fermi level.", "The resistivity times λ is 29.7 × 10⁻¹⁶ Ω m² in the ab plane and 47.0 along c, with a harmonic mean of 33.8."]}, "run_times": {"this_property": ["r²SCAN single point with band energies, 5 runs (15 atoms, 162 k-points): from 22 s (bands at 46 k-points) to 93 s (bands at 320 k-points) on 16 vCPUs (Intel Xeon), summing to 4.0 min.", "BoltzTraP2, band interpolation and Boltzmann transport, 3 runs (15 atoms, 8 bands): from 2 s (46 irreducible k-points) to 3 s (346 irreducible k-points) on 4 vCPUs (AMD EPYC), summing to 8 s.", "Together these used 65 vCPU-minutes."]}}